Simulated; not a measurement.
{"series": "On Ir(111) with an adatom, one Ir atom takes 2 of an anionic ligand", "what_changes": "the ligand", "about": "These values are gathered from the members' own records, and the series may have further members that aren't given here. A pair of members is compared in the methods that have both. The methods disagree on it if two put it in opposite orders, each by more than any stated margin, and it's otherwise too close to tell if one is within that margin. Signs are counted likewise. A percentage is null where the mean size is within the margin. Agreement between methods doesn't show that they're right.", "quantities": [{"quantity": "the energy to take up the last ligand from its acid, in eV", "methods_and_checks": ["A model of a step in thermal atomic layer etching. Materials and reagents are varied systematically, so this pair needn't be a known or workable etch. Each value is the energy of its equation's right side less the left, so a large positive one is a very unfavourable step. What isn't in square brackets is a gas. Each gas is the one written molecule, though some would condense or form dimers, as those of Al and Ga do strongly. Plane-wave PAW DFT, with no zero-point terms. Learned potentials proposed the structures, r²SCAN+rVV10 converged them, and any other method is a single point on those. RPBE has no dispersion term, so can put a state that dispersion binds, as it does a large adsorbed molecule, far too high. This sort of step hasn't been checked against measurements on surfaces."], "members": [{"member": "HCOO", "note": "[Ir with 1 HCOO] + HCOOH → [Ir with 2 HCOO] + 0.5 H₂.", "r²SCAN+rVV10": -1.21, "rev-vdW-DF2": -0.97, "RPBE": -0.26}, {"member": "acac", "note": "[Ir with 1 acac] + Hacac → [Ir with 2 acac] + 0.5 H₂. A ligand's carbon atoms bond to the terrace. acac is acetylacetonate.", "r²SCAN+rVV10": -1.63, "rev-vdW-DF2": -1.16, "RPBE": 1.13}, {"member": "hfac", "note": "[Ir with 1 hfac] + Hhfac → [Ir with 2 hfac] + 0.5 H₂. A ligand's carbon atoms bond to the terrace. hfac is hexafluoroacetylacetonate.", "r²SCAN+rVV10": -2.28, "rev-vdW-DF2": -1.48, "RPBE": 1.85}], "agreement": {"margin": 0.03, "all methods but RPBE": {"on_each_member's_sign": {"agree": 3, "disagree": 0}, "on_each_pair's_order": {"agree": 3, "disagree": 0}}, "all methods": {"on_each_member's_sign": {"agree": 1, "disagree": 2}, "on_each_pair's_order": {"agree": 0, "disagree": 3}}, "rev-vdW-DF2 against r²SCAN+rVV10": {"on_each_member's_sign": {"agree": 3, "disagree": 0}, "on_each_pair's_order": {"agree": 3, "disagree": 0}, "mean_difference": 0.503, "mean_absolute_difference_as_percent_of_the_mean_size": 29.5, "mean_absolute_difference_in_changes_between_members_as_percent_of_their_mean_size": 52.3}, "RPBE against r²SCAN+rVV10": {"on_each_member's_sign": {"agree": 1, "disagree": 2}, "on_each_pair's_order": {"agree": 0, "disagree": 3}, "mean_difference": 2.61, "mean_absolute_difference_as_percent_of_the_mean_size": 153.1, "mean_absolute_difference_in_changes_between_members_as_percent_of_their_mean_size": 297.2}}}, {"quantity": "the energy for the atom to leave with its ligands, in eV", "methods_and_checks": ["A model of a step in thermal atomic layer etching. Materials and reagents are varied systematically, so this pair needn't be a known or workable etch. Each value is the energy of its equation's right side less the left, so a large positive one is a very unfavourable step. What isn't in square brackets is a gas. Each gas is the one written molecule, though some would condense or form dimers, as those of Al and Ga do strongly. Plane-wave PAW DFT, with no zero-point terms. Learned potentials proposed the structures, r²SCAN+rVV10 converged them, and any other method is a single point on those. RPBE has no dispersion term, so can put a state that dispersion binds, as it does a large adsorbed molecule, far too high. This sort of step hasn't been checked against measurements on surfaces."], "members": [{"member": "HCOO", "note": "[Ir with 2 HCOO] → [flat surface] + Ir(HCOO)₂.", "r²SCAN+rVV10": 4.87, "rev-vdW-DF2": 4.47, "RPBE": 2.88}, {"member": "acac", "note": "[Ir with 2 acac] → [flat surface] + Ir(acac)₂. A ligand's carbon atoms bond to the terrace.", "r²SCAN+rVV10": 4.26, "rev-vdW-DF2": 3.64, "RPBE": 0.75}, {"member": "hfac", "note": "[Ir with 2 hfac] → [flat surface] + Ir(hfac)₂. A ligand's carbon atoms bond to the terrace.", "r²SCAN+rVV10": 4.68, "rev-vdW-DF2": 3.74, "RPBE": -0.16}], "agreement": {"margin": 0.03, "all methods but RPBE": {"on_each_member's_sign": {"agree": 3, "disagree": 0}, "on_each_pair's_order": {"agree": 3, "disagree": 0}}, "all methods": {"on_each_member's_sign": {"agree": 2, "disagree": 1}, "on_each_pair's_order": {"agree": 2, "disagree": 1}}, "rev-vdW-DF2 against r²SCAN+rVV10": {"on_each_member's_sign": {"agree": 3, "disagree": 0}, "on_each_pair's_order": {"agree": 3, "disagree": 0}, "mean_difference": -0.653, "mean_absolute_difference_as_percent_of_the_mean_size": 14.2, "mean_absolute_difference_in_changes_between_members_as_percent_of_their_mean_size": 88.5}, "RPBE against r²SCAN+rVV10": {"on_each_member's_sign": {"agree": 2, "disagree": 1}, "on_each_pair's_order": {"agree": 2, "disagree": 1}, "mean_difference": -3.45, "mean_absolute_difference_as_percent_of_the_mean_size": 74.9, "mean_absolute_difference_in_changes_between_members_as_percent_of_their_mean_size": 467.2}}}, {"quantity": "the energy of the whole removal from this site, in eV", "methods_and_checks": ["A model of a step in thermal atomic layer etching. Materials and reagents are varied systematically, so this pair needn't be a known or workable etch. Each value is the energy of its equation's right side less the left, so a large positive one is a very unfavourable step. What isn't in square brackets is a gas. Each gas is the one written molecule, though some would condense or form dimers, as those of Al and Ga do strongly. Plane-wave PAW DFT, with no zero-point terms. Learned potentials proposed the structures, r²SCAN+rVV10 converged them, and any other method is a single point on those. RPBE has no dispersion term, so can put a state that dispersion binds, as it does a large adsorbed molecule, far too high. This sort of step hasn't been checked against measurements on surfaces."], "members": [{"member": "HCOO", "note": "[surface] + 2 HCOOH → [flat surface] + Ir(HCOO)₂ + H₂.", "r²SCAN+rVV10": 1.95, "rev-vdW-DF2": 2.09, "RPBE": 1.95}, {"member": "acac", "note": "[surface] + 2 Hacac → [flat surface] + Ir(acac)₂ + H₂.", "r²SCAN+rVV10": 0.61, "rev-vdW-DF2": 0.76, "RPBE": 0.81}, {"member": "hfac", "note": "[surface] + 2 Hhfac → [flat surface] + Ir(hfac)₂ + H₂.", "r²SCAN+rVV10": 0.37, "rev-vdW-DF2": 0.54, "RPBE": 0.64}], "agreement": {"margin": 0.03, "all methods but RPBE": {"on_each_member's_sign": {"agree": 3, "disagree": 0}, "on_each_pair's_order": {"agree": 3, "disagree": 0}}, "all methods": {"on_each_member's_sign": {"agree": 3, "disagree": 0}, "on_each_pair's_order": {"agree": 3, "disagree": 0}}, "rev-vdW-DF2 against r²SCAN+rVV10": {"on_each_member's_sign": {"agree": 3, "disagree": 0}, "on_each_pair's_order": {"agree": 3, "disagree": 0}, "mean_difference": 0.153, "mean_absolute_difference_as_percent_of_the_mean_size": 15.7, "mean_absolute_difference_in_changes_between_members_as_percent_of_their_mean_size": 1.9}, "RPBE against r²SCAN+rVV10": {"on_each_member's_sign": {"agree": 3, "disagree": 0}, "on_each_pair's_order": {"agree": 3, "disagree": 0}, "mean_difference": 0.157, "mean_absolute_difference_as_percent_of_the_mean_size": 16.0, "mean_absolute_difference_in_changes_between_members_as_percent_of_their_mean_size": 17.1}}}, {"quantity": "the energy of the whole removal from the bulk crystal, in eV", "methods_and_checks": ["A model of a step in thermal atomic layer etching. Materials and reagents are varied systematically, so this pair needn't be a known or workable etch. Each value is the energy of its equation's right side less the left, so a large positive one is a very unfavourable step. What isn't in square brackets is a gas. Each gas is the one written molecule, though some would condense or form dimers, as those of Al and Ga do strongly. Plane-wave PAW DFT, with no zero-point terms. Learned potentials proposed the structures, r²SCAN+rVV10 converged them, and any other method is a single point on those. RPBE has no dispersion term, so can put a state that dispersion binds, as it does a large adsorbed molecule, far too high. This sort of step hasn't been checked against measurements on surfaces."], "members": [{"member": "HCOO", "note": "[Ir's share of the crystal] + 2 HCOOH → Ir(HCOO)₂ + H₂.", "r²SCAN+rVV10": 4.09, "rev-vdW-DF2": 4.08, "RPBE": 3.74}, {"member": "acac", "note": "[Ir's share of the crystal] + 2 Hacac → Ir(acac)₂ + H₂.", "r²SCAN+rVV10": 2.75, "rev-vdW-DF2": 2.74, "RPBE": 2.6}, {"member": "hfac", "note": "[Ir's share of the crystal] + 2 Hhfac → Ir(hfac)₂ + H₂.", "r²SCAN+rVV10": 2.51, "rev-vdW-DF2": 2.52, "RPBE": 2.43}], "agreement": {"margin": 0.03, "all methods but RPBE": {"on_each_member's_sign": {"agree": 3, "disagree": 0}, "on_each_pair's_order": {"agree": 3, "disagree": 0}}, "all methods": {"on_each_member's_sign": {"agree": 3, "disagree": 0}, "on_each_pair's_order": {"agree": 3, "disagree": 0}}, "rev-vdW-DF2 against r²SCAN+rVV10": {"on_each_member's_sign": {"agree": 3, "disagree": 0}, "on_each_pair's_order": {"agree": 3, "disagree": 0}, "mean_difference": -0.00333, "mean_absolute_difference_as_percent_of_the_mean_size": 0.3, "mean_absolute_difference_in_changes_between_members_as_percent_of_their_mean_size": 1.3}, "RPBE against r²SCAN+rVV10": {"on_each_member's_sign": {"agree": 3, "disagree": 0}, "on_each_pair's_order": {"agree": 3, "disagree": 0}, "mean_difference": -0.193, "mean_absolute_difference_as_percent_of_the_mean_size": 6.2, "mean_absolute_difference_in_changes_between_members_as_percent_of_their_mean_size": 17.1}}}]}